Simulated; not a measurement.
{"property": "migration barrier, by several methods", "host": "MgS", "host_structure": "rock-salt", "defect": "vacancy of Mg", "charge": -2, "unpaired_electrons": 0, "definition": "One hop of an atom of Mg into the fully charged vacancy, over the shortest distance between two sites of that element (in r²SCAN's perfect crystal, 3.68 Å), counted from the lower of its two ends. It had one elastic band, and no other path or form was sought, so it needn't be the barrier to long-range diffusion. That charge needn't be the stable one.", "in_every_method": "The structures are r²SCAN's, in fixed supercells on the host's r²SCAN lattice, and the other methods' values are at those. A method shares the doubts of those that it builds on. There is no zero-point, thermal or spin–orbit term, and the two functionals have no added dispersion term. The supercells have no spin polarisation. A charged cell has a uniform background, and no correction, which would nearly cancel in a barrier.", "check_against_measurements": "The measured barriers were in cubic halides, LiH, MgO and SrTiO₃, and all but one were under 1 eV, so they say little of other oxides, nitrides or higher charges, whose errors may be several times as large.", "methods": [{"method": "r²SCAN", "program": "dft", "how": "Plane-wave PAW DFT at 520 eV, in 216 sites. The structures were relaxed with Γ alone, and the value is from single points with one mean-value k-point.", "known_error": "It missed 18 measured barriers of vacancies in simple salts and oxides by 0.10 eV on average (at worst 0.34 too low).", "barrier_eV": 1.22, "energies_of_the_band's_images_as_relaxed_eV": [0.0, 0.32, 1.05, 1.22, 1.04, 0.31, 0.0]}, {"method": "HSE06", "program": "dft", "how": "r²SCAN's value, plus the change from r²SCAN to HSE06 in self-consistent single points, in 64 sites at 520 eV with one mean-value k-point.", "known_error": "It missed 18 measured barriers of vacancies in simple salts and oxides by 0.12 eV on average (at worst 0.38 too low).", "barrier_eV": 1.15}, {"method": "RPA+ on r²SCAN's orbitals", "program": "dft", "how": "r²SCAN's value, plus the change from r²SCAN to exact exchange with random-phase correlation and a local short-range correction, evaluated once on r²SCAN's orbitals. That is for the whole cell of 64 sites at 500 eV, without the cores' correlation, at the one k-point (½, ½, 0).", "known_error": "It missed 18 measured barriers of vacancies in simple salts and oxides by 0.09 eV on average (at worst 0.33 too low). Another k-point moved its change by up to 0.24 eV in a test with a small gap, and by 0.03 or less in four others.", "barrier_eV": 1.2, "each_run_with_its_scf": ["9.8 minutes on 32 vCPUs, with 15 GiB", "9.1 minutes on 32 vCPUs, with 15 GiB"]}, {"method": "RPA+ on HSE06's orbitals", "program": "dft", "how": "HSE06's value, plus the change from HSE06 to exact exchange with random-phase correlation and a local short-range correction, evaluated once on HSE06's orbitals. That is for the whole cell of 64 sites at 500 eV, without the cores' correlation, at the one k-point (½, ½, 0).", "known_error": "It missed 18 measured barriers of vacancies in simple salts and oxides by 0.09 eV on average (at worst 0.34 too low). Other k-points moved its change by up to 0.05 eV in five hops in Si and Ge.", "barrier_eV": 1.2, "each_run_with_its_scf": ["11.7 minutes on 32 vCPUs, with 18 GiB", "10.9 minutes on 32 vCPUs, with 18 GiB"]}, {"method": "CCSD(T) embedded in RPA+", "program": "dft", "how": "The value in RPA+ on HSE06's orbitals, plus the change when coupled cluster with singles, doubles and perturbative triples replaces it for 64 electrons on and around 1 Mg and 7 S, in the same cell and at the same k-point. It keeps about 8 to 11 virtual natural orbitals for each occupied one, with an MP2 correction for more. The rest of the crystal stays in RPA+.", "known_error": "It missed 18 measured barriers of vacancies in simple salts and oxides by 0.09 eV on average (at worst 0.34 too low). A larger region or more virtual orbitals moved it by up to 0.03 eV in five simple closed-shell hops.", "barrier_eV": 1.21, "each_run_with_its_scf_and_rpa": ["40.6 minutes on 32 vCPUs, with 41 GiB", "41.1 minutes on 32 vCPUs, with 40 GiB"]}], "warnings_in_those_runs": {"correlation_precision": "With these settings, the correlated method runs partly below double precision."}, "structures": {"about": "r²SCAN's places in the smaller cell, in Å, of the atoms near the change, at the minimum and then at the saddle, where like atoms are paired by nearness. A star marks CCSD(T)'s region.", "unit_cell_ang": [[5.203, 0.0, 0.0], [0.0, 5.203, 0.0], [0.0, 0.0, 5.203]], "supercell_ang": [[10.406, 0.0, 0.0], [0.0, 10.406, 0.0], [0.0, 0.0, 10.406]], "atoms": ["Mg* 0.00 0.00 0.00 → 0.63 1.28 1.28", "S* 0.00 -0.16 2.55 → -0.03 -0.30 2.78", "S* 0.00 2.55 -0.16 → -0.03 2.78 -0.30", "S* 2.71 2.55 2.55 → 2.58 2.46 2.46", "S* 2.61 -0.06 -0.06 → 2.57 0.03 0.03", "S* -2.61 -0.06 -0.06 → -2.68 -0.03 -0.03", "S* 0.00 -0.09 -2.66 → -0.01 -0.06 -2.70", "S* 0.00 -2.66 -0.09 → -0.01 -2.70 -0.06", "Mg 2.55 0.00 2.55 → 2.72 -0.19 2.68", "Mg 2.55 2.55 0.00 → 2.72 2.68 -0.19"]}, "run_times": ["r²SCAN relaxation of the crystal, in the DFT code (8 atoms): 12 s on 16 vCPUs (AMD EPYC).", "r²SCAN relaxation, in the DFT code, 4 runs (63 to 215 atoms): 12 to 48 s each on 16 vCPUs (AMD EPYC).", "r²SCAN elastic band, in the DFT code, 2 runs (63 to 215 atoms): 34 to 155 s each on 32 vCPUs (AMD EPYC).", "r²SCAN single point, in the DFT code, 4 runs (63 to 215 atoms): 8 to 44 s each on 16 vCPUs (AMD EPYC).", "HSE06 single point, in the DFT code, 2 runs (63 atoms): 32 s each on 16 vCPUs (AMD EPYC).", "RPA+ single point on r²SCAN's orbitals, in the DFT code, 2 runs (63 atoms): 547 to 590 s each on 32 vCPUs (AMD EPYC).", "RPA+ single point on HSE06's orbitals, in the DFT code, 2 runs (63 atoms): 653 to 702 s each on 32 vCPUs (AMD EPYC).", "CCSD(T) within RPA+ single point on HSE06's orbitals, in the DFT code, 2 runs (63 atoms): 2,438 to 2,468 s each on 32 vCPUs (AMD EPYC)."]}